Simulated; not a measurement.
{"material": "amorphous Al₄₉Si₃₉La₁₂ oxide", "family": "silicate, aluminate and oxynitride glasses", "design": {"Al": 49, "Mg": 0, "Sr": 0, "La": 12, "Y": 0, "Sc": 0, "Ta": 0, "Ti": 0, "nitrogen": 0}, "nominal_atomic_percent": {"Al": 18.18, "Si": 14.47, "La": 4.45, "O": 62.89}, "method": "One small cell of this glass, which a learned potential quenched from the melt. r²SCAN in the DFT code relaxed the atoms without spin, in a cell whose volume the potential had set, and HSE06 was run on the result. A gap lies between a cell's highest filled and lowest empty levels at Γ, so tail and defect states count. The formation energy is from the elements' crystals and O₂ and N₂ molecules, with no correction. The quench is many orders of magnitude faster than any real melt's, and the glass has no hydrogen or pores, so a deposited film may be denser or lighter. This composition may crystallise or unmix when it is really melted.", "check_against_measurements": "None of these values has been checked against measurements.", "atoms_in_the_cell": {"Al": 14, "La": 4, "O": 49, "Si": 11}, "shows_crystalline_order": false, "formation_energy_ev_per_atom": -3.121, "r2scan_gap_ev": 3.977, "hse06_gap_ev": 5.47, "relaxation": {"converged": true, "steps": 7, "energy_change_ev": -0.129, "largest_force_left_ev_per_angstrom": 0.018}, "structure_from_the_learned_potential": {"cubic_cell_side_angstrom": 10.223, "positions_angstrom": {"Al": [[6.056, 3.958, 6.906], [4.657, 1.65, 7.734], [7.917, 8.423, 7.84], [0.845, 8.959, 6.611], [2.169, 4.268, 0.123], [7.255, 9.573, 5.117], [9.463, 7.97, 3.854], [1.311, 6.817, 1.731], [6.685, 1.533, 1.86], [7.912, 4.152, 1.355], [4.721, 3.923, 2.068], [3.52, 1.738, 0.627], [2.627, 0.323, 3.268], [2.436, 9.312, 0.272]], "La": [[0.774, 4.052, 3.221], [7.04, 5.704, 4.05], [10.151, 1.732, 9.851], [4.782, 6.865, 0.004]], "O": [[6.304, 4.677, 1.994], [7.721, 7.868, 3.236], [8.869, 4.519, 2.812], [9.142, 6.507, 5.011], [5.513, 5.499, 5.989], [9.708, 7.927, 7.299], [0.034, 7.761, 2.359], [6.907, 2.052, 3.536], [3.274, 1.552, 4.357], [7.265, 8.32, 6.258], [7.984, 2.411, 1.01], [2.344, 8.776, 7.375], [2.01, 2.707, 0.953], [9.002, 2.147, 7.947], [0.92, 0.823, 3.425], [3.053, 0.267, 1.511], [7.326, 7.249, 9.014], [2.217, 3.659, 5.767], [8.303, 5.001, 10.115], [7.465, 1.026, 5.937], [3.896, 9.114, 9.457], [8.995, 9.712, 4.4], [4.595, 2.89, 6.332], [1.035, 10.109, 9.845], [7.777, 10.092, 8.341], [0.913, 8.041, 5.058], [8.589, 5.573, 7.468], [3.788, 4.734, 0.753], [1.039, 5.18, 1.114], [6.861, 10.045, 1.607], [9.366, 2.185, 4.629], [7.301, 3.652, 5.619], [0.819, 5.606, 6.628], [4.597, 0.03, 7.132], [5.012, 2.24, 1.518], [0.484, 0.357, 6.108], [6.247, 4.893, 8.417], [1.618, 3.97, 8.643], [4.67, 7.583, 7.602], [3.343, 5.391, 7.445], [1.966, 6.292, 3.357], [4.049, 3.93, 3.744], [6.35, 2.228, 7.876], [3.758, 1.877, 9.158], [5.969, 9.529, 3.976], [2.464, 7.611, 0.707], [2.883, 8.887, 3.641], [3.442, 7.004, 5.346], [5.539, 7.704, 1.903]], "Si": [[10.127, 0.698, 4.653], [7.737, 2.317, 4.854], [3.851, 9.027, 7.829], [2.334, 7.567, 4.32], [1.957, 4.575, 7.165], [7.69, 1.31, 7.642], [3.578, 2.976, 5.006], [6.48, 8.816, 2.595], [4.282, 6.386, 6.551], [9.636, 6.401, 6.567], [7.64, 5.644, 8.812]]}}, "structure_relaxed_by_dft": {"cubic_cell_side_angstrom": 10.223, "positions_angstrom": {"Al": [[6.074, 3.964, 6.904], [4.679, 1.645, 7.746], [7.923, 8.421, 7.838], [0.86, 8.956, 6.6], [2.142, 4.262, 0.148], [7.253, 9.575, 5.143], [9.471, 7.981, 3.806], [1.306, 6.821, 1.731], [6.65, 1.522, 1.87], [7.865, 4.151, 1.338], [4.701, 3.935, 2.066], [3.493, 1.731, 0.616], [2.624, 0.321, 3.263], [2.436, 9.279, 0.272]], "La": [[0.694, 4.092, 3.251], [6.965, 5.779, 4.029], [10.099, 1.614, 9.916], [4.791, 6.871, 0.039]], "O": [[6.275, 4.708, 1.981], [7.746, 7.843, 3.182], [8.813, 4.527, 2.811], [9.156, 6.504, 4.979], [5.52, 5.509, 6.005], [9.719, 7.918, 7.28], [0.083, 7.839, 2.329], [6.888, 2.014, 3.554], [3.261, 1.58, 4.337], [7.255, 8.306, 6.263], [7.941, 2.411, 1.027], [2.356, 8.766, 7.369], [1.97, 2.683, 0.932], [9.018, 2.16, 7.981], [0.91, 0.791, 3.422], [3.03, 0.259, 1.5], [7.343, 7.241, 9.014], [2.253, 3.668, 5.787], [8.308, 5.013, 10.12], [7.477, 1.021, 5.952], [3.907, 9.107, 9.462], [8.979, 9.698, 4.393], [4.614, 2.887, 6.336], [1.04, 10.057, 9.818], [7.827, 10.091, 8.351], [0.935, 8.057, 5.043], [8.598, 5.574, 7.449], [3.753, 4.753, 0.773], [1.006, 5.168, 1.154], [6.822, 10.031, 1.597], [9.352, 2.167, 4.615], [7.301, 3.661, 5.606], [0.828, 5.605, 6.605], [4.598, 0.037, 7.135], [4.975, 2.249, 1.527], [0.472, 0.351, 6.114], [6.276, 4.878, 8.423], [1.643, 4.027, 8.649], [4.702, 7.606, 7.586], [3.348, 5.446, 7.451], [1.972, 6.298, 3.348], [4.1, 3.955, 3.771], [6.373, 2.215, 7.905], [3.764, 1.884, 9.155], [5.989, 9.493, 3.988], [2.476, 7.574, 0.697], [2.911, 8.887, 3.623], [3.477, 7.004, 5.314], [5.531, 7.671, 1.963]], "Si": [[10.116, 0.679, 4.654], [7.726, 2.305, 4.852], [3.858, 9.027, 7.835], [2.346, 7.575, 4.306], [1.981, 4.604, 7.172], [7.724, 1.317, 7.655], [3.603, 2.989, 5.002], [6.49, 8.807, 2.603], [4.295, 6.416, 6.547], [9.642, 6.4, 6.54], [7.662, 5.641, 8.801]]}}, "run_times": ["a learned potential's quench at 7 K/ps in LAMMPS, 4 melts to a run, 4 runs (399 to 404 atoms): 5,442 to 5,492 s each on 4 vCPUs (AMD EPYC).", "a learned potential's quench of 6 small cells in LAMMPS (81 atoms): 210 s on 4 vCPUs (AMD EPYC).", "r²SCAN relaxation, 6 runs (78 to 81 atoms): 26 to 59 s each on 16 vCPUs (AMD EPYC, Intel Xeon).", "r²SCAN single point, 6 runs (78 to 81 atoms): 5 to 16 s each on 16 vCPUs (AMD EPYC, Intel Xeon).", "HSE06 single point, 6 runs (78 to 81 atoms): 12 to 23 s each on 16 vCPUs (AMD EPYC)."]}